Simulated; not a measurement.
{"material": "I23 Bi₁₂GeO₂₀(110) on Cmcm TlI(010)", "family": "junctions of semiconductors and insulators", "design": {"substrate": "TlI", "film": "Bi12GeO20", "fit": 1}, "method": "One abrupt interface between two stoichiometric slabs in vacuum, at 0 K, with the film strained to the substrate. Indices are on the axes of each space group's standard setting. Each crystal was relaxed beforehand in r²SCAN+rVV10 in VASP. The learned potential PET-MAD ranked its faces and endings, and with D3 chose the arrangement, and but for magnetic metals and some other magnets set the film's thinning and inner displacements and each slab's far face, which DFT holds as they are. r²SCAN+rVV10 in our DFT code (PAW, 480 eV, dipole correction) relaxed up to 6 Å on each side of the interface, and the same atoms of each slab alone, for up to three pairs of endings. The values are those of the pair with the highest work of separation less the cost of its two cuts, which is the potential's less what the bare slabs gain in DFT. Band edges are those of the unstrained bulk crystals in HSE06, plus any spin–orbit shift, lined up by the atoms' potentials in each slab's middle, and followed to the interface along any field there. The spin–orbit shifts of TlI and Bi₁₂GeO₂₀ are HSE06's own, on that build. They're how far the whole zone's edges move, against the mean potential, when the coupling is turned on.", "check_against_measurements": {"summary": "The valence offsets were compared with published measurements on 103 pairs, whatever face was measured, and the conduction offsets on 40, many of them derived from measured gaps. They were 0.91 and 0.93 eV off (root mean square). Half of the valence offsets were within 0.38 eV, but 19 missed by over 1 eV, and the worst by 3.9 eV. Sorted afterwards, those with a face that is said to be made neutral by a partly filled plane, or with a warning of a field, did no better than predicting no change, and those with a gap of over 6 eV were about 1.2 eV off. The work and the dipole are unchecked. About a fifth of the library was added after this comparison: most of its magnets, ordered alloys and semimetals, every crystal of over 24 atoms, and those with Pr, Nd or a noble gas.", "properties": {"valence offset": {"bar": "missed, with a mean error in a change of 0.92 eV, against a bar of 0.35 and 1.76 for predicting no change", "least_change_taken_as_resolved": "0.95 eV"}, "conduction offset": {"bar": "missed, with a mean error in a change of 0.70 eV, against a bar of 0.35 and 1.42 for predicting no change", "least_change_taken_as_resolved": "0.95 eV"}}}, "known_limit": "Our DFT code often warns that a k-mesh, which is shifted off Γ, lacks the crystal's symmetry. For 107 bulk crystals with that warning, the HSE06 gaps were within 0.1 eV of VASP's. Its effect on the slabs is untested.", "warnings": ["Only those faces of Bi₁₂GeO₂₀ that have small cells were tried, so it may have one of lower energy.", "Nothing tests how far the two crystals would react in time, or whether this interface could be grown. Other faces, endings or oxygen contents can give very different values."], "caution": "Some of these results are doubtful; see the notes after them.", "substrate": {"formula": "TlI", "space_group": "Cmcm", "lattice_lengths_A": [4.593, 12.852, 5.215], "face": "(010)", "cells_in_the_ending": 1, "outer_planes_before_relaxing": "Tl, I at 0.4 Å", "on_the_relaxed_bare_face": "each element's outermost atom lies at a depth of 0.0 Å for Tl and 0.3 Å for I", "hse06_gap_eV": 2.14, "r2scan_rvv10_gap_without_spin_orbit_coupling_eV": 2.4, "spin_orbit_coupling_included": true, "bare_ionisation_energy_eV": 5.28, "bare_electron_affinity_eV": 3.14}, "film": {"formula": "Bi12GeO20", "space_group": "I23", "lattice_lengths_A": [10.113, 10.113, 10.113], "face": "(110)", "cells_in_the_ending": 1, "outer_planes_before_relaxing": "Bi, O₄ at 0.9 Å, Bi₂ at 1.3 Å, O₂ at 1.8 Å (the cut goes through a plane of Bi₂, and leaves it partly filled, with Bi)", "on_the_relaxed_bare_face": "each element's outermost atom lies at a depth of 0.0 Å for Bi, 0.2 Å for O and 3.4 Å for Ge", "note": "The lattice lengths are the unstrained crystal's, and the bare levels the strained film's.", "hse06_gap_eV": 3.22, "r2scan_rvv10_gap_without_spin_orbit_coupling_eV": 2.82, "spin_orbit_coupling_included": true, "bare_ionisation_energy_eV": 6.26, "bare_electron_affinity_eV": 3.04}, "fit": "2 cells of Bi₁₂GeO₂₀(110) on 6 of TlI(010), with [001] along [001], in 143.7 Å² and 270 atoms; the film is strained by +3.1% and −3.7% in the plane and +1.0% along its normal", "values": {"valence_offset_eV": -1.48, "conduction_offset_eV": -0.4, "work_of_separation_J_per_m2": 0.36, "shortest_distance_across_A": 2.62, "interface_dipole_eV": -0.5, "alignment": "staggered (type II), with the lower conduction edge in Bi₁₂GeO₂₀ and the higher valence edge in TlI"}, "standard_errors": {}, "definitions": {"valence_offset_eV": "The film's valence edge less the substrate's.", "conduction_offset_eV": "The film's conduction edge less the substrate's.", "work_of_separation_J_per_m2": "The energy to part the interface into two relaxed slabs, with the film still strained.", "shortest_distance_across_A": "The shortest distance between an atom of the substrate and one of the film.", "interface_dipole_eV": "How far joining raises the film's levels against the substrate's, from where a common vacuum level puts them."}, "search": ["the learned potential PET-MAD, with D3's dispersion, relaxed 32 placings, and has a work of separation of 0.35 J/m² for this one", "TlI ends, before relaxing and in one cell of its face, in Tl, I at 0.4 Å", "Bi₁₂GeO₂₀ ends, before relaxing and in one cell of its face, in Bi, O₄ at 0.9 Å, Bi₂ at 1.3 Å, O₂ at 1.8 Å (the cut goes through a plane of Bi₂, and leaves it partly filled, with Bi)", "Bi₁₂GeO₂₀ is chiral, and the search may have laid it in either hand"], "other_endings": [], "bonding": "shortest distance across 2.62 Å (O–Tl, the film's atom first); contacts within 1.17 times their covalent radii and 0.7 Å of both atoms' shortest: Bi–I 0.7 per nm² at 3.21 Å", "structure": {"cell_A": [[0.0, 10.43, 0.0], [-13.778, 0.0, 0.0], [0.0, 0.0, 53.76]], "symbols": "Tl I I Tl Tl I I Tl Tl I I Tl Tl I I Tl Tl I I Tl Tl I I Tl Tl I I Tl Tl I I Tl Tl I I Tl Tl I I Tl Tl I I Tl Tl I I Tl Tl I I Tl Tl I I Tl Tl I I Tl Tl I I Tl Tl I I Tl Tl I I Tl Bi O O O O Bi Bi O O O Bi Bi Bi O Ge O O O O O Bi Bi Bi O O O Bi Bi O O O O Bi Bi O O O O Bi Bi O O O Bi Bi Bi O Ge O O O O O Bi Bi Bi O O O Bi Bi O O O O Bi Bi O O O O Bi Bi O O O Bi Bi Bi O Ge O O O O O Bi Bi Bi O O O Bi Bi O O O O Bi Bi O O O O Bi Bi O O O Bi Bi Bi O Ge O O O O O Bi Bi Bi O O O Bi Bi O O O O Bi Bi O O O O Bi Bi O O O Bi Bi Bi O Ge O O O O O Bi Bi Bi O O O Bi Bi O O O O Bi Bi O O O O Bi Bi O O O Bi Bi Bi O Ge O O O O O Bi Bi Bi O O O Bi Bi O O O O Bi", "substrate_atoms": 72, "positions_from_the_learned_potential_A": [[-6.89, 3.9, 6.79], [-4.6, 1.3, 7.14], [-6.88, 3.92, 10.1], [-4.59, 1.31, 10.46], [-4.59, 3.91, 13.2], [-6.89, 1.3, 13.6], [-9.19, 3.91, 16.52], [-6.89, 1.3, 16.92], [-6.77, 3.93, 19.6], [-4.57, 1.31, 20.07], [-6.86, 4.07, 22.92], [-4.66, 1.28, 23.93], [-6.89, 9.11, 6.79], [-4.6, 6.52, 7.14], [-6.88, 9.13, 10.1], [-4.59, 6.52, 10.46], [-4.59, 9.13, 13.2], [-6.89, 6.52, 13.6], [-9.19, 9.13, 16.52], [-6.89, 6.52, 16.92], [-6.77, 9.09, 19.86], [-4.58, 6.51, 20.1], [-7.01, 8.97, 23.34], [-4.8, 6.49, 24.0], [-2.3, 3.9, 6.79], [-0.01, 1.3, 7.14], [-2.29, 3.92, 10.1], [-13.78, 1.31, 10.46], [-0.0, 3.91, 13.2], [-2.3, 1.3, 13.6], [-4.59, 3.91, 16.52], [-2.3, 1.3, 16.92], [-2.3, 3.94, 20.27], [-0.02, 1.31, 20.04], [-2.15, 4.05, 23.74], [-13.73, 1.23, 23.45], [-2.3, 9.11, 6.79], [-0.01, 6.52, 7.14], [-2.29, 9.13, 10.1], [-13.78, 6.52, 10.46], [-0.0, 9.13, 13.2], [-2.3, 6.52, 13.6], [-4.59, 9.13, 16.52], [-2.3, 6.52, 16.92], [-2.33, 9.11, 19.45], [-13.73, 6.51, 20.08], [-2.39, 9.06, 22.66], [-13.37, 6.45, 23.66], [-11.48, 3.9, 6.79], [-9.19, 1.3, 7.14], [-11.47, 3.92, 10.1], [-9.18, 1.31, 10.46], [-9.19, 3.91, 13.2], [-11.48, 1.3, 13.6], [-13.78, 3.91, 16.52], [-11.48, 1.3, 16.92], [-11.52, 3.91, 19.56], [-9.13, 1.29, 20.01], [-11.45, 3.73, 22.9], [-9.08, 1.2, 23.17], [-11.48, 9.11, 6.79], [-9.19, 6.52, 7.14], [-11.47, 9.13, 10.1], [-9.18, 6.52, 10.46], [-9.19, 9.13, 13.2], [-11.48, 6.52, 13.6], [-13.78, 9.13, 16.52], [-11.48, 6.52, 16.92], [-11.53, 9.13, 19.65], [-9.19, 6.53, 19.86], [-11.44, 9.31, 23.01], [-9.43, 6.58, 23.16], [-4.32, 9.05, 46.97], [-3.51, 0.75, 46.78], [-2.38, 8.73, 46.36], [-0.41, 6.11, 46.28], [-0.5, 0.97, 46.16], [-5.3, 1.68, 45.86], [-5.45, 5.39, 45.76], [-4.75, 7.34, 45.6], [-5.09, 10.05, 45.18], [-3.26, 4.57, 44.96], [-2.06, 0.12, 45.17], [-1.86, 6.78, 44.98], [-6.94, 8.84, 44.59], [-0.59, 8.55, 44.46], [-3.3, 3.49, 43.6], [-8.76, 7.69, 43.51], [-11.56, 7.55, 43.74], [-5.92, 5.48, 43.66], [-0.62, 5.45, 43.54], [-5.94, 8.45, 42.77], [-13.6, 8.85, 42.57], [-4.56, 6.76, 42.44], [-4.33, 0.06, 42.19], [-3.46, 4.41, 42.1], [-1.51, 10.08, 41.91], [-1.63, 7.3, 41.7], [-1.01, 5.3, 41.39], [-1.15, 1.61, 41.2], [-5.89, 0.85, 41.03], [-5.71, 6.03, 40.85], [-4.1, 8.82, 40.79], [-3.3, 1.43, 40.76], [-11.21, 8.47, 40.04], [-2.24, 8.49, 39.94], [-3.26, 6.65, 39.22], [-9.35, 8.84, 39.19], [-0.86, 0.82, 39.12], [-0.67, 6.07, 38.94], [-5.4, 6.81, 38.77], [-5.56, 0.09, 38.58], [-4.89, 2.06, 38.25], [-5.05, 4.86, 38.08], [-3.21, 9.68, 37.82], [-2.24, 5.3, 37.78], [-1.98, 1.52, 37.53], [-13.66, 8.82, 37.38], [-7.55, 8.53, 37.23], [-3.29, 8.65, 36.38], [-1.87, 7.61, 36.34], [-4.69, 7.58, 36.41], [-5.96, 0.26, 36.38], [-0.59, 0.26, 36.36], [-12.79, 8.52, 35.52], [-6.69, 8.83, 35.37], [-4.58, 1.54, 35.21], [-4.33, 5.3, 34.97], [-3.33, 9.68, 34.93], [-1.5, 4.86, 34.66], [-1.67, 2.06, 34.5], [-1.01, 0.09, 34.17], [-1.15, 6.82, 33.98], [-5.89, 6.07, 33.8], [-5.71, 0.81, 33.63], [-10.99, 8.82, 33.57], [-3.3, 6.64, 33.53], [-4.32, 8.47, 32.81], [-9.13, 8.49, 32.72], [-3.26, 1.43, 32.0], [-2.46, 8.84, 31.97], [-0.86, 6.03, 31.9], [-0.67, 0.85, 31.72], [-5.4, 1.6, 31.54], [-5.56, 5.3, 31.35], [-4.94, 7.3, 31.02], [-5.05, 10.08, 30.82], [-3.15, 4.46, 30.66], [-2.24, 0.07, 30.56], [-1.97, 6.78, 30.31], [-6.74, 8.86, 30.16], [-0.58, 8.47, 30.02], [-3.29, 3.49, 29.2], [-8.76, 7.56, 28.91], [-4.72, 2.47, 29.27], [-12.8, 0.25, 29.19], [-7.5, 0.29, 29.05], [-5.95, 8.56, 28.26], [-13.39, 8.88, 28.2], [-4.63, 6.74, 27.85], [-4.51, 0.02, 27.58], [-3.35, 4.55, 27.8], [-1.5, 10.11, 27.73], [-1.86, 7.2, 27.23], [-1.14, 5.27, 27.04], [-1.31, 1.7, 26.95], [-5.99, 0.87, 26.45], [-5.99, 6.12, 26.4], [-4.11, 8.67, 26.37], [-3.02, 0.7, 25.94], [-2.11, 8.97, 25.87], [-11.21, 3.83, 46.97], [-10.4, 5.97, 46.78], [-9.27, 3.52, 46.36], [-7.3, 0.89, 46.28], [-7.39, 6.18, 46.16], [-12.19, 6.9, 45.86], [-12.34, 0.17, 45.76], [-11.64, 2.12, 45.6], [-11.98, 4.83, 45.18], [-10.15, 9.78, 44.96], [-8.95, 5.34, 45.17], [-8.75, 1.57, 44.98], [-0.06, 3.62, 44.59], [-7.48, 3.33, 44.46], [-10.19, 8.7, 43.6], [-1.87, 2.48, 43.51], [-4.68, 2.34, 43.74], [-12.8, 0.27, 43.66], [-7.5, 0.23, 43.54], [-12.83, 3.24, 42.77], [-6.71, 3.63, 42.57], [-11.45, 1.55, 42.44], [-11.22, 5.27, 42.19], [-10.35, 9.62, 42.1], [-8.4, 4.87, 41.91], [-8.51, 2.08, 41.7], [-7.9, 0.09, 41.39], [-8.04, 6.82, 41.2], [-12.78, 6.07, 41.03], [-12.6, 0.81, 40.85], [-10.99, 3.61, 40.79], [-10.19, 6.64, 40.76], [-4.32, 3.26, 40.04], [-9.13, 3.27, 39.94], [-10.15, 1.43, 39.22], [-2.46, 3.63, 39.19], [-7.75, 6.03, 39.12], [-7.56, 0.85, 38.94], [-12.29, 1.6, 38.77], [-12.45, 5.3, 38.58], [-11.78, 7.27, 38.25], [-11.94, 10.07, 38.08], [-10.09, 4.47, 37.82], [-9.12, 0.08, 37.78], [-8.86, 6.74, 37.53], [-6.77, 3.61, 37.38], [-0.66, 3.31, 37.23], [-10.17, 3.44, 36.38], [-8.76, 2.39, 36.34], [-11.57, 2.37, 36.41], [-12.85, 5.48, 36.38], [-7.47, 5.48, 36.36], [-5.9, 3.31, 35.52], [-13.57, 3.62, 35.37], [-11.46, 6.76, 35.21], [-11.22, 0.09, 34.97], [-10.22, 4.47, 34.93], [-8.39, 10.08, 34.66], [-8.56, 7.27, 34.5], [-7.9, 5.3, 34.17], [-8.04, 1.61, 33.98], [-12.78, 0.85, 33.8], [-12.6, 6.03, 33.63], [-4.1, 3.61, 33.57], [-10.19, 1.43, 33.53], [-11.21, 3.26, 32.81], [-2.24, 3.27, 32.72], [-10.15, 6.65, 32.0], [-9.35, 3.63, 31.97], [-7.75, 0.82, 31.9], [-7.56, 6.07, 31.72], [-12.29, 6.81, 31.54], [-12.45, 0.09, 31.35], [-11.8, 2.07, 31.04], [-11.91, 4.87, 30.83], [-9.94, 9.62, 30.6], [-9.12, 5.26, 30.57], [-8.89, 1.52, 30.29], [-13.62, 3.64, 30.2], [-7.55, 3.25, 29.95], [-10.12, 8.72, 29.09], [-1.9, 2.38, 29.09], [-11.58, 7.74, 29.19], [-5.97, 5.44, 29.19], [-0.59, 5.49, 29.14], [-12.91, 3.31, 28.29], [-6.51, 3.6, 28.15], [-11.62, 1.62, 27.71], [-11.41, 5.43, 27.47], [-10.16, 9.81, 27.73], [-8.31, 4.85, 27.49], [-8.65, 2.12, 27.08], [-8.0, 0.16, 26.93], [-8.06, 6.89, 26.85], [-13.0, 6.1, 26.36], [-13.09, 0.97, 26.38], [-11.07, 3.55, 26.45], [-9.94, 6.06, 25.92], [-9.14, 3.79, 25.72]], "relaxed_positions_A": [[-6.89, 3.9, 6.79], [-4.6, 1.3, 7.14], [-6.88, 3.92, 10.1], [-4.59, 1.31, 10.46], [-4.59, 3.91, 13.2], [-6.89, 1.3, 13.6], [-9.19, 3.91, 16.52], [-6.89, 1.3, 16.92], [-6.77, 3.93, 19.61], [-4.58, 1.32, 20.11], [-6.81, 4.05, 22.95], [-4.66, 1.26, 23.92], [-6.89, 9.11, 6.79], [-4.6, 6.52, 7.14], [-6.88, 9.13, 10.1], [-4.59, 6.52, 10.46], [-4.59, 9.13, 13.2], [-6.89, 6.52, 13.6], [-9.19, 9.13, 16.52], [-6.89, 6.52, 16.92], [-6.76, 9.1, 19.83], [-4.59, 6.51, 20.12], [-6.98, 9.0, 23.32], [-4.79, 6.5, 23.99], [-2.3, 3.9, 6.79], [-0.01, 1.3, 7.14], [-2.29, 3.92, 10.1], [-13.78, 1.31, 10.46], [0.0, 3.91, 13.2], [-2.3, 1.3, 13.6], [-4.59, 3.91, 16.52], [-2.3, 1.3, 16.92], [-2.32, 3.94, 20.21], [-0.02, 1.3, 20.06], [-2.2, 4.01, 23.69], [-13.78, 1.22, 23.42], [-2.3, 9.11, 6.79], [-0.01, 6.52, 7.14], [-2.29, 9.13, 10.1], [-13.78, 6.52, 10.46], [0.0, 9.13, 13.2], [-2.3, 6.52, 13.6], [-4.59, 9.13, 16.52], [-2.3, 6.52, 16.92], [-2.34, 9.11, 19.43], [-13.74, 6.51, 20.13], [-2.47, 9.09, 22.64], [-13.43, 6.46, 23.62], [-11.48, 3.9, 6.79], [-9.19, 1.3, 7.14], [-11.47, 3.92, 10.1], [-9.18, 1.31, 10.46], [-9.19, 3.91, 13.2], [-11.48, 1.3, 13.6], [-13.78, 3.91, 16.52], [-11.48, 1.3, 16.92], [-11.53, 3.92, 19.55], [-9.15, 1.28, 20.04], [-11.49, 3.76, 22.9], [-9.08, 1.22, 23.17], [-11.48, 9.11, 6.79], [-9.19, 6.52, 7.14], [-11.47, 9.13, 10.1], [-9.18, 6.52, 10.46], [-9.19, 9.13, 13.2], [-11.48, 6.52, 13.6], [-13.78, 9.13, 16.52], [-11.48, 6.52, 16.92], [-11.54, 9.12, 19.67], [-9.2, 6.54, 19.87], [-11.45, 9.28, 23.1], [-9.4, 6.59, 23.14], [-4.32, 9.05, 46.92], [-3.51, 0.75, 46.73], [-2.38, 8.73, 46.31], [-0.4, 6.11, 46.23], [-0.49, 0.97, 46.11], [-5.29, 1.69, 45.81], [-5.45, 5.39, 45.71], [-4.74, 7.34, 45.55], [-5.08, 10.05, 45.13], [-3.25, 4.57, 44.91], [-2.05, 0.12, 45.12], [-1.85, 6.78, 44.93], [-6.94, 8.84, 44.54], [-0.58, 8.55, 44.41], [-3.3, 3.49, 43.55], [-8.75, 7.69, 43.46], [-11.56, 7.55, 43.69], [-5.91, 5.49, 43.61], [-0.61, 5.45, 43.49], [-5.93, 8.45, 42.72], [-13.59, 8.85, 42.52], [-4.56, 6.76, 42.39], [-4.32, 0.06, 42.14], [-3.45, 4.41, 42.05], [-1.5, 10.09, 41.86], [-1.62, 7.3, 41.65], [-1.0, 5.3, 41.34], [-1.14, 1.61, 41.15], [-5.88, 0.85, 40.97], [-5.71, 6.03, 40.8], [-4.09, 8.82, 40.74], [-3.29, 1.43, 40.71], [-11.2, 8.47, 39.99], [-2.23, 8.49, 39.89], [-3.25, 6.65, 39.17], [-9.35, 8.84, 39.14], [-0.85, 0.82, 39.07], [-0.67, 6.07, 38.89], [-5.39, 6.81, 38.72], [-5.55, 0.09, 38.53], [-4.88, 2.06, 38.2], [-5.05, 4.86, 38.03], [-3.2, 9.68, 37.77], [-2.23, 5.3, 37.73], [-1.97, 1.53, 37.48], [-13.66, 8.82, 37.33], [-7.54, 8.53, 37.18], [-3.28, 8.66, 36.33], [-1.87, 7.61, 36.29], [-4.68, 7.58, 36.36], [-5.96, 0.26, 36.33], [-0.58, 0.26, 36.31], [-12.78, 8.52, 35.47], [-6.68, 8.84, 35.31], [-4.57, 1.54, 35.16], [-4.33, 5.3, 34.92], [-3.33, 9.68, 34.88], [-1.5, 4.86, 34.61], [-1.66, 2.06, 34.45], [-1.0, 0.09, 34.12], [-1.14, 6.83, 33.93], [-5.88, 6.07, 33.75], [-5.71, 0.81, 33.58], [-10.98, 8.82, 33.52], [-3.29, 6.64, 33.48], [-4.31, 8.47, 32.76], [-9.12, 8.49, 32.67], [-3.25, 1.43, 31.95], [-2.46, 8.84, 31.92], [-0.85, 6.03, 31.85], [-0.67, 0.85, 31.67], [-5.39, 1.6, 31.49], [-5.55, 5.31, 31.3], [-4.93, 7.3, 30.98], [-5.04, 10.08, 30.78], [-3.14, 4.44, 30.63], [-2.23, 0.07, 30.51], [-1.97, 6.79, 30.26], [-6.74, 8.87, 30.11], [-0.57, 8.47, 29.97], [-3.29, 3.48, 29.16], [-8.75, 7.55, 28.89], [-4.71, 2.45, 29.22], [-12.8, 0.24, 29.15], [-7.5, 0.3, 29.01], [-5.95, 8.57, 28.22], [-13.38, 8.88, 28.15], [-4.62, 6.75, 27.81], [-4.51, 0.02, 27.53], [-3.35, 4.55, 27.78], [-1.5, 10.11, 27.7], [-1.88, 7.19, 27.18], [-1.12, 5.27, 27.0], [-1.3, 1.69, 26.91], [-5.99, 0.89, 26.43], [-5.99, 6.12, 26.39], [-4.1, 8.67, 26.32], [-3.02, 0.69, 25.9], [-2.11, 8.97, 25.82], [-11.21, 3.83, 46.92], [-10.39, 5.97, 46.73], [-9.27, 3.52, 46.31], [-7.29, 0.89, 46.23], [-7.38, 6.18, 46.11], [-12.18, 6.9, 45.81], [-12.34, 0.17, 45.71], [-11.63, 2.12, 45.55], [-11.97, 4.83, 45.13], [-10.14, 9.78, 44.91], [-8.94, 5.34, 45.12], [-8.74, 1.57, 44.93], [-0.05, 3.62, 44.54], [-7.47, 3.34, 44.41], [-10.19, 8.7, 43.55], [-1.86, 2.48, 43.46], [-4.67, 2.34, 43.69], [-12.8, 0.27, 43.61], [-7.5, 0.23, 43.49], [-12.82, 3.24, 42.72], [-6.7, 3.63, 42.52], [-11.44, 1.55, 42.39], [-11.21, 5.27, 42.14], [-10.34, 9.62, 42.05], [-8.39, 4.87, 41.86], [-8.51, 2.08, 41.65], [-7.89, 0.09, 41.34], [-8.03, 6.83, 41.15], [-12.77, 6.07, 40.97], [-12.59, 0.81, 40.8], [-10.98, 3.61, 40.74], [-10.18, 6.64, 40.71], [-4.31, 3.26, 39.99], [-9.12, 3.27, 39.89], [-10.14, 1.43, 39.17], [-2.46, 3.63, 39.14], [-7.74, 6.03, 39.07], [-7.56, 0.85, 38.89], [-12.28, 1.6, 38.72], [-12.44, 5.31, 38.53], [-11.77, 7.27, 38.2], [-11.94, 10.07, 38.03], [-10.09, 4.47, 37.77], [-9.12, 0.08, 37.73], [-8.86, 6.74, 37.48], [-6.77, 3.61, 37.33], [-0.65, 3.31, 37.18], [-10.17, 3.44, 36.33], [-8.76, 2.39, 36.29], [-11.57, 2.37, 36.36], [-12.85, 5.48, 36.33], [-7.47, 5.48, 36.31], [-5.9, 3.31, 35.47], [-13.57, 3.62, 35.31], [-11.46, 6.76, 35.16], [-11.22, 0.09, 34.92], [-10.22, 4.47, 34.88], [-8.39, 10.08, 34.61], [-8.55, 7.27, 34.45], [-7.89, 5.3, 34.12], [-8.03, 1.61, 33.93], [-12.77, 0.85, 33.75], [-12.59, 6.03, 33.58], [-4.09, 3.61, 33.52], [-10.18, 1.43, 33.48], [-11.2, 3.26, 32.76], [-2.23, 3.27, 32.67], [-10.14, 6.65, 31.95], [-9.35, 3.63, 31.92], [-7.74, 0.82, 31.85], [-7.56, 6.07, 31.67], [-12.28, 6.81, 31.49], [-12.44, 0.09, 31.3], [-11.8, 2.07, 30.99], [-11.9, 4.87, 30.79], [-9.93, 9.6, 30.57], [-9.12, 5.27, 30.52], [-8.88, 1.54, 30.25], [-13.62, 3.64, 30.17], [-7.54, 3.25, 29.9], [-10.11, 8.72, 29.06], [-1.89, 2.37, 29.06], [-11.57, 7.73, 29.15], [-5.96, 5.44, 29.14], [-0.59, 5.49, 29.1], [-12.91, 3.31, 28.27], [-6.5, 3.6, 28.09], [-11.61, 1.63, 27.68], [-11.41, 5.44, 27.47], [-10.15, 9.81, 27.71], [-8.31, 4.86, 27.46], [-8.63, 2.13, 27.05], [-7.99, 0.17, 26.89], [-8.07, 6.9, 26.82], [-13.0, 6.15, 26.39], [-13.09, 0.94, 26.38], [-11.07, 3.55, 26.43], [-9.96, 6.05, 25.92], [-9.15, 3.82, 25.69]], "largest_force_eV_per_A": 0.054}, "notes_on_the_results": {"warnings": ["Bi₁₂GeO₂₀'s bare levels, and so the dipole, are those of its partly filled plane, and may be far from a real surface's. So may the line-up, where the crystals hardly bond.", "The comparison with measurements had no search of the whole zone, and took every spin–orbit shift from r²SCAN, so it doesn't test how the edges of TlI and Bi₁₂GeO₂₀ are found here."]}, "run_times": ["structure search with the learned potential PET-MAD and D3 (270 atoms): 1,149 s on 16 vCPUs (AMD EPYC).", "r²SCAN+rVV10 potentials and edges of a bulk crystal in our DFT code, 2 runs (4 to 33 atoms): 6 to 10 s each on 16 vCPUs (AMD EPYC).", "HSE06 band edges of a bulk crystal in our DFT code (4 atoms): 13 s on 16 vCPUs (AMD EPYC).", "HSE06 band edges of a bulk crystal in our DFT code (33 atoms): 19 s on 60 vCPUs (AMD EPYC).", "r²SCAN+rVV10 relaxation of a slab in our DFT code, 3 runs (72 to 270 atoms): 128 to 2,639 s each on 16 vCPUs (Intel Xeon).", "r²SCAN+rVV10 single point of a slab in our DFT code, 3 runs (72 to 270 atoms): 98 to 774 s each on 16 vCPUs (Intel Xeon).", "HSE06 band edges of TlI, at listed points and over the zone, in our DFT code (4 atoms): 14 s on 16 vCPUs (Intel Xeon).", "HSE06 band edges of TlI over the zone, without and with spin–orbit coupling, each started from r²SCAN, in our DFT code (4 atoms): 87 s on 16 vCPUs (Intel Xeon).", "HSE06 band edges of Bi₁₂GeO₂₀, at listed points and over the zone, in our DFT code (33 atoms): 41 s on 16 vCPUs (AMD EPYC).", "HSE06 band edges of Bi₁₂GeO₂₀ over the zone, without and with spin–orbit coupling, each started from r²SCAN, in our DFT code (33 atoms): 782 s on 16 vCPUs (Intel Xeon)."]}